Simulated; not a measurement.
{"formula": "Sr3Pt2O6", "space_group": "C2/c", "property": "Bader charges", "method": {"name": "r²SCAN, with Bader's analysis of the density", "program": "our DFT code", "known_error": "In our tests on over 100 crystals, our DFT code's and VASP's mean charges of an element differed by 0.01 e in the median, and by about 0.3 e at most, in perchlorates, where our DFT code's match a calculation with all the electrons."}, "notes": ["Sites are numbered by element in the order of the structure's list, and are given only where an element's atoms differ by 0.05 e or more.", "A Bader charge is not an oxidation state: in a salt it's usually smaller, and in an alloy it also counts how the atoms share the space.", "Our own script averages the atoms' charges, and gives any maximum of the density on a bond between two like atoms of a non-metal or metalloid to those atoms.", "The values leave out spin–orbit coupling.", "The remaining notes are on the crystal's structure and ground state.", "In our tests on compounds of Rh, Ir, Pd, Pt or Au with oxygen or a halogen, the gap in r²SCAN was typically 30 to 50% narrower than HSE06's, which may itself be too wide."], "structure": {"cell": {"a": 9.511, "b": 9.869, "c": 6.77, "beta": 90.96}, "sites": [["Sr", "4e", 0, 0.5913, 0.25], ["Sr", "8f", 0.1826, 0.075, 0.6258], ["Pt", "4c", 0.25, 0.25, 0], ["Pt", "4e", 0, 0.1804, 0.25], ["O", "8f", 0.054, 0.1737, 0.9585], ["O", "8f", 0.1574, 0.4324, 0.0636], ["O", "8f", 0.2148, 0.1849, 0.28]], "relaxed_in": "r²SCAN", "starting_structure": "a guess, made by putting other elements into another crystal's structure, and relaxing or resizing it with learned potentials"}, "values": {"mean_charges_e": {"Sr": 1.6, "Pt": 1.08, "O": -1.16}, "charges_of_unlike_sites_e": {"Pt1": 1.47, "Pt2": 0.69, "O1": -1.11, "O2": -1.26, "O3": -1.11}, "mean_basin_volumes_Å3": {"Sr": 16.3, "Pt": 16.0, "O": 13.0}}, "ground_state": {"method": "r²SCAN", "program": "our DFT code", "energy_above_hull_meV_per_atom": 0, "magnetic_order": "none"}, "run_times": {"this_property": ["Our DFT code, r²SCAN single point with Bader charges (22 atoms, 128 k-points): 13 s on 16 vCPUs (AMD EPYC)."]}}